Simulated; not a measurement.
{"reaction": "Ir(CH2CHCH2)(CO)3 + NH3 → IrH(CH2CHCH2)(NH2)(CO)3", "what": "Oxidative addition in the gas: the metal inserts into the N–H bond of NH3.", "abbreviations": {"CH2CHCH2": "allyl"}, "about": "One reaction of two uncharged molecules in the gas. The first is a precursor for atomic layer or chemical vapour deposition, a fragment of one or the product of its earlier exchanges, and the other a co-reactant, etchant, by-product or radical that it may meet. Such reactions run where doses overlap, and are only analogues of those on a surface. The reaction was listed by rule, so the same pair may react faster in another way, and its molecules may never have been made. Each is taken as a monomer, though some, such as BH3 and many of Al's, dimerise. Formulas show which atoms are joined, and no multiple bonds.", "method": {"program": "PySCF 2.15.1, in Gaussian basis sets with density fitting. Elements beyond Kr have scalar-relativistic core potentials, and lighter ones no relativity.", "search": "The learned potential OrbMol-v2 searched each molecule's shapes, conformers and spins. It sought the path from random guesses with the bonds half made, and by drawing the free molecules together, and followed each saddle down on both sides. Isomers of one complex are taken to interconvert freely.", "structures": "The lowest few forms of each molecule and the lowest path's saddles were relaxed in ωB97X-D3(BJ), in def2-TZVP with def2-SVP on C and H. So were that path's intermediates, and the reactants' complex and the deepest one where the potential binds them by over 34 kJ/mol, in one whole spin. That functional also gave the harmonic vibrations (by finite differences), the dipoles, the Mayer bond orders and the Hirshfeld charges, whose free atoms are spherical, spin-restricted Hartree–Fock ones.", "energies": "Single points on those structures in def2-TZVPD, with no counterpoise correction. ωB97M-V is the main method, and each molecule has the spin that is lowest in it. Open shells are unrestricted, and so is a singlet saddle, pair's complex or molecule with a partly filled d shell, where ωB97X-D3(BJ) finds that lower. Those states were tested for stability only in that functional, from which the others start. The d⁰ molecules of Cr, Ru and Os were tested too, unless a doubt says otherwise, but are taken as open shells only where all four functionals prefer that by 8 kJ/mol or more, since exact exchange favours it. Other singlet molecules are restricted and untested. r²SCAN has no exact exchange, and usually puts barriers too low. Spin–orbit coupling is left out, but for the levels of free O, OH and halogen atoms, which are from separate first-order PBE0 runs in our DFT code.", "thermal_terms": "Ideal gases at 1 bar, of rigid rotors with unscaled harmonic vibrations, each in one conformer. The entropy of modes under about 100 cm⁻¹ is damped by Grimme's formula. All the methods share these terms.", "rates": "Transition-state theory from the free reactants over each saddle, with Eckart's tunnelling. That is in series with their meeting, as hard spheres 5 Å across, and with the products' parting, by detailed balance with such a meeting (or for a single product, with its falling apart at kT/h). They're forward rates, in the limit of high pressure, with any complex in a steady state. An error of 10 kJ/mol changes one eightfold at 300 °C. The shared entropies' error can be tenfold too, and isn't in the spread."}, "known_errors": ["Against measurements on small molecules, ωB97M-V missed three of our five marks. Its reaction enthalpies are off by 7 kJ/mol on average (8%) in 27 cases with no transition metal, which passed, and by 20 (24%) in 14 with one, which missed. Its 16 rates of abstraction are off threefold on average, which passed. Its 12 other rates are off twentyfold, and their changes between like cases by 106%, which missed. The worst are its only two of transition metals: Ti(NMe2)4 with NH3 is ten million times too slow, for no known reason, and Fe(CO)4 with H2, which changes spin, 20,000 times too fast. Its 20 activation energies are off by 7 kJ/mol (42%), which missed. In that order CCSD(T), which lacks that Ti case, is off by 6%, 16%, elevenfold, eightfold and 21%. Four more cases have no calculated rate. Nearly all the rates are of silanes and germanes, and none is of Mo, W, Ru, Rh or Ir, nor of an exchange between centres, a silylation, an addition to an oxo or a transfer of O.", "In 47 random cases with a rate, most of them small, a separate search from other random starts gave one over ten times higher in 1 (2%), by 300,000 times, and over ten times lower in 2.", "DFT refines only the potential's lowest saddle for a stage, unless that fails. "], "molecules": {"Ir(CH2CHCH2)(CO)3": {"spin": "singlet", "charges_e": ["Ir +0.07"], "dipole_D": 1.85, "symmetry_number": 1}, "NH3": {"spin": "singlet", "reacting_bonds": ["N–H 1.01 Å, order 1.00"], "charges_e": ["N -0.33"], "dipole_D": 1.7, "symmetry_number": 3}, "IrH(CH2CHCH2)(NH2)(CO)3": {"search": "This form is from a further search, which made its ligands change places. It's 17 kJ/mol under the first search's in ωB97M-V, from which the path was sought.", "spin": "singlet", "reacting_bonds": ["Ir–N 2.08 Å, order 0.83", "Ir–H 1.60 Å, order 0.83"], "charges_e": ["Ir +0.15"], "dipole_D": 1.89, "symmetry_number": 1}}, "the_parted_bond_in_the_product": "N–H 2.59 Å, order 0.00", "reaction_enthalpy_at_298_K_kJ_mol": {"ωB97M-V": 78.9, "PW6B95-D3(BJ)": 92.2, "PBE0-D3(BJ)": 90.7, "r²SCAN-D4": 81.9, "range": "13.3 kJ/mol, 15% of their mean size", "signs": "agree"}, "of_which_zero_point_kJ_mol": 2.3, "reaction_entropy_at_298_K_J_mol_K": -132.4, "ωB97M-V_reaction_free_energy_at_1_bar_kJ_mol": {"100 °C": 128.6, "200 °C": 142.1, "300 °C": 155.5, "400 °C": 168.8}, "paths": [{"whole_spin": "singlet", "tries": 288, "path": "The lowest found. A lower one may exist.", "stages": [{"saddle_between": "the reactants' complex and the product, by descents on the potential, whose saddle is like this one", "imaginary_mode_cm-1": "1277i", "enthalpy_over_the_free_reactants_at_298_K_kJ_mol": {"ωB97M-V": 181.3, "PW6B95-D3(BJ)": 187.8, "PBE0-D3(BJ)": 181.9, "r²SCAN-D4": 170.6, "range": "17.2 kJ/mol, 10% of their mean size", "signs": "agree"}, "of_which_zero_point_kJ_mol": -4.7, "entropy_at_298_K_J_mol_K": -135.4, "parting": ["N–H 1.49 Å, order 0.43"], "forming": ["Ir–N 2.15 Å, order 0.50", "Ir–H 1.65 Å, order 0.52"], "charge_on_the_first_reactants_atoms_e": 0.07, "structure_Å": "Ir 0.00 0.00 0.00; C -1.96 -0.80 0.42; H -2.10 -1.69 -0.22; H -2.02 -1.14 1.46; C -3.04 0.20 0.13; H -3.08 1.06 0.81; C -3.90 0.14 -0.88; H -4.65 0.92 -1.04; H -3.91 -0.71 -1.58; C 1.66 0.89 -0.51; O 2.60 1.44 -0.83; C 0.67 -1.93 0.15; O 0.99 -3.01 0.33; C -0.03 0.69 1.76; O -0.11 1.11 2.82; N -0.70 0.02 -2.04; H -0.27 0.64 -2.71; H -1.71 0.06 -2.15; H -0.81 1.07 -0.97"}]}], "rates": {"°C": [100, 200, 300, 400], "log10_rate_constant_cm3_per_molecule_and_s": {"ωB97M-V": [-38.4, -33.1, -29.5, -27.0], "PW6B95-D3(BJ)": [-39.3, -33.8, -30.1, -27.5], "PBE0-D3(BJ)": [-38.5, -33.1, -29.6, -27.1], "r²SCAN-D4": [-36.9, -31.9, -28.6, -26.2], "range": [2.4, 1.9, 1.5, 1.3]}, "ωB97M-V_log10_chance_per_collision": [-29.1, -23.9, -20.4, -17.9], "ωB97M-V_limited_at_300_°C_by": "a saddle", "ωB97M-V_tunnelling_factor_at_the_highest_saddle": [3.5, 2.0, 1.6, 1.4]}, "doubts": ["A single product has to lose its energy in collisions, so at a reactor's low pressure the rate can be far lower, or the product may fall apart in another way."], "run_times": ["search over shapes, conformers and spins, with the learned potential OrbMol-v2, 3 runs (4 to 19 atoms): 12 to 202 s each on 4 vCPUs (AMD EPYC).", "ωB97X-D3(BJ) relaxations and vibrations, and single points in four functionals, in PySCF, 2 runs (15 to 19 atoms): 1,408 to 4,647 s each on 8 vCPUs (AMD EPYC).", "ωB97X-D3(BJ) relaxations and vibrations, and single points in four functionals, in PySCF (4 atoms): 16 s on 4 vCPUs (AMD EPYC).", "search for a reaction's path, with the learned potential OrbMol-v2, 3 runs (19 atoms): 389 to 907 s each on 16 vCPUs (AMD EPYC, Intel Xeon).", "ωB97X-D3(BJ) saddle search and vibrations, and single points in four functionals, in PySCF (19 atoms): 1,536 s on 8 vCPUs (AMD EPYC).", "search for forms with the ligands in other places, with the learned potential OrbMol-v2 (19 atoms): 73 s on 4 vCPUs (AMD EPYC).", "ωB97X-D3(BJ) relaxations and vibrations, and single points in four functionals, in PySCF, 2 runs (19 atoms): 2,029 to 2,709 s each on 16 vCPUs (AMD EPYC, Intel Xeon)."]}